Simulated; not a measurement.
{"formula": "Sr2GeTe4", "space_group": "P2_1/m", "property": "effective masses", "method": {"name": "r²SCAN+rVV10 without spin–orbit coupling or phonons, as the bare bands' conductivity masses, averaged over each edge's carriers at 300 K", "program": "The DFT code and BoltzTraP2 26.3.1", "known_error": "In our tests against HSE06 with spin–orbit coupling, r²SCAN's mean masses were 8% off for the electrons of 12 semiconductors and 13% off for the holes of nine, which were mostly too light."}, "notes": ["A carrier's mass is the harmonic mean over directions.", "The distance to the next band is the least at one k-point, among the states within 0.1 eV of the edge.", "Spin–orbit coupling on its heavy atoms can change the masses markedly.", "Coordinates of k are in the reciprocal axes of the conventional cell."], "caution": "The crystal's structure or ground state is in some doubt; see the notes after the results.", "structure": {"cell": {"a": 7.56, "b": 7.584, "c": 8.889, "beta": 107.17}, "sites": [["Sr", "2e", 0.2446, 0.25, 0.0644], ["Sr", "2e", 0.235, 0.25, 0.5556], ["Ge", "2e", 0.769, 0.25, 0.1909], ["Te", "2e", 0.5938, 0.25, 0.4004], ["Te", "2e", 0.5863, 0.25, 0.8956], ["Te", "4f", 0, 0.0083, 0.7506]], "relaxed_in": "r²SCAN+rVV10", "starting_structure": "a guess, made by putting other elements into a known structure and scaling its cell"}, "values": {"electron_mass_mₑ": 0.44, "electron_masses_by_direction_mₑ": {"along c": 0.23, "along b": 0.55, "normal to the bc plane": 1.7}, "electron_density_of_states_mass_mₑ": 0.57, "effective_density_of_conduction_states_at_300_K_per_cm3": 1.1e+19, "conduction_bottom_at": "zone-boundary point k = (0.5, 0, 0)", "distance_to_the_next_conduction_band_eV": 0.1, "hole_mass_mₑ": 0.44, "hole_masses_by_direction_mₑ": {"along b": 0.19, "at 5° from the normal to the bc plane": 1.1, "at 5° from c": 1.3}, "hole_density_of_states_mass_mₑ": 0.59, "effective_density_of_valence_states_at_300_K_per_cm3": 1.1e+19, "valence_top_at": "Γ", "distance_to_the_next_valence_band_eV": 0.43}, "ground_state": {"method": "r²SCAN+rVV10", "program": "dft", "energy_above_hull_meV_per_atom": 73, "magnetic_order": "none"}, "notes_on_the_results": {"notes": ["The remaining notes are on the crystal's structure and ground state.", "Another structure of this formula, one built by analogy with a form of Sr₂GeSe₄, in space group Ama2, lies 39 meV per atom below the crystal.", "In r²SCAN+rVV10, a gap as narrow as this crystal's is often half the real one, or less."]}, "run_times": {"this_property": ["r²SCAN+rVV10 single point with band energies, 6 runs (14 atoms, 48 k-points): from 13 s (bands at 40 k-points) to 37 s (bands at 320 k-points) on 16 vCPUs (AMD EPYC), summing to 3.0 min.", "BoltzTraP2, band interpolation and Boltzmann transport (14 atoms, 4 bands, 705 irreducible k-points): 19 s on 4 vCPUs (AMD EPYC).", "Together these used 49 vCPU-minutes."]}}